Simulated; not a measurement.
{"series": "Adsorption of the methylaluminium chlorides on amorphous InGaZnO₄ with 6.9 OH per nm², beyond DFT", "what_changes": "the number of Cl", "about": "These values are gathered from the members' own records, and the series may have further members that aren't given here. A pair of members is compared in the methods that have both. The methods disagree on it if two put it in opposite orders, each by more than any stated margin, and it's otherwise too close to tell if one is within that margin. Signs are counted likewise. A percentage is null where the mean size is within the margin. Agreement between methods doesn't show that they're right.", "quantities": [{"quantity": "adsorption energy, in eV", "methods_and_checks": ["Plane-wave PAW DFT, with one adsorbate in a periodic slab's cell. A learned potential proposed the poses, r²SCAN+rVV10 relaxed the best, and the other functionals took its lowest structure, which they relaxed again on metals and left as it was elsewhere, so another form may be lower in them. Each value is for the lowest structure found in which the adsorbate stays whole, counted from the clean slab and the free adsorbate, and is negative for binding. A member that reacted in every start, or in effect in its lowest structure, is missing. Reactions weren't searched for and no barrier was calculated, so a member with no remark on a lower product may be only metastable too. Members can also differ in their cell, as each one's coverage shows, and unlike surfaces in their slab's thickness and in how fully they're ended. The methods beyond DFT are single points on r²SCAN+rVV10's structures. The RPA takes the whole slab and PBEsol's orbitals, and rSE adds renormalised single excitations. A CCSD(T)-corrected value is RPA+rSE's on the slab, or failing that r²SCAN+rVV10's, plus CCSD(T)'s difference from it on a capped cluster."], "members": [{"member": "AlMe3", "note": "0.9 per nm²; Al bonded to the surface's O at 1.89 Å; counted from a metastable form of the clean slab; counted from the monomer, though its vapour can be largely dimers; the search also met a lower product of a reaction, at -2.96 eV in r²SCAN+rVV10; in r²SCAN+rVV10 its class is unchecked against measurements; in RPA+rSE its class is unchecked against measurements", "RPA+rSE": -1.74, "RPA": -1.59, "r²SCAN+rVV10": -1.85, "rev-vdW-DF2": -1.58, "RPBE-D3": -1.47, "HSE06-D3": -1.87, "ωB97M-V": -1.78}, {"member": "AlMe2Cl", "note": "0.9 per nm²; Al bonded to the surface's O at 1.82 Å, hydrogen-bonded, with 2 Zn–O bonds of the slab opened; counted from a metastable form of the clean slab; counted from the monomer, though its vapour can be largely dimers; in r²SCAN+rVV10 its class is unchecked against measurements; in RPA+rSE its class is unchecked against measurements", "RPA+rSE": -2.12, "RPA": -2.0, "r²SCAN+rVV10": -2.31, "rev-vdW-DF2": -1.96, "RPBE-D3": -1.86, "HSE06-D3": -2.35, "ωB97M-V": -2.27}, {"member": "AlCl3", "note": "0.9 per nm²; Al bonded to the surface's O at 1.74 Å, hydrogen-bonded, with 1 Ga–O bond of the slab opened; counted from a metastable form of the clean slab; counted from the monomer, though its vapour can be largely dimers; in r²SCAN+rVV10 its class is unchecked against measurements; in RPA+rSE its class is unchecked against measurements", "RPA+rSE": -2.85, "RPA": -2.57, "r²SCAN+rVV10": -2.96, "rev-vdW-DF2": -2.52, "RPBE-D3": -2.3, "HSE06-D3": -2.92, "ωB97M-V": -2.97}], "agreement": {"margin": 0.05, "all methods": {"on_each_member's_sign": {"agree": 3, "disagree": 0}, "on_each_pair's_order": {"agree": 3, "disagree": 0}}, "RPA against RPA+rSE": {"on_each_member's_sign": {"agree": 3, "disagree": 0}, "on_each_pair's_order": {"agree": 3, "disagree": 0}, "mean_difference": 0.183, "mean_absolute_difference_as_percent_of_the_mean_size": 8.2, "mean_absolute_difference_in_changes_between_members_as_percent_of_their_mean_size": 14.4}, "r²SCAN+rVV10 against RPA+rSE": {"on_each_member's_sign": {"agree": 3, "disagree": 0}, "on_each_pair's_order": {"agree": 3, "disagree": 0}, "mean_difference": -0.137, "mean_absolute_difference_as_percent_of_the_mean_size": 6.1, "mean_absolute_difference_in_changes_between_members_as_percent_of_their_mean_size": 7.2}, "rev-vdW-DF2 against RPA+rSE": {"on_each_member's_sign": {"agree": 3, "disagree": 0}, "on_each_pair's_order": {"agree": 3, "disagree": 0}, "mean_difference": 0.217, "mean_absolute_difference_as_percent_of_the_mean_size": 9.7, "mean_absolute_difference_in_changes_between_members_as_percent_of_their_mean_size": 15.3}, "RPBE-D3 against RPA+rSE": {"on_each_member's_sign": {"agree": 3, "disagree": 0}, "on_each_pair's_order": {"agree": 3, "disagree": 0}, "mean_difference": 0.36, "mean_absolute_difference_as_percent_of_the_mean_size": 16.1, "mean_absolute_difference_in_changes_between_members_as_percent_of_their_mean_size": 26.1}, "HSE06-D3 against RPA+rSE": {"on_each_member's_sign": {"agree": 3, "disagree": 0}, "on_each_pair's_order": {"agree": 3, "disagree": 0}, "mean_difference": -0.143, "mean_absolute_difference_as_percent_of_the_mean_size": 6.4, "mean_absolute_difference_in_changes_between_members_as_percent_of_their_mean_size": 14.4}, "ωB97M-V against RPA+rSE": {"on_each_member's_sign": {"agree": 3, "disagree": 0}, "on_each_pair's_order": {"agree": 3, "disagree": 0}, "mean_difference": -0.103, "mean_absolute_difference_as_percent_of_the_mean_size": 4.6, "mean_absolute_difference_in_changes_between_members_as_percent_of_their_mean_size": 9.9}}}]}